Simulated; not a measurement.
{"material": "Pm-3m SrMg(110) on P3₁21 GeO₂(10-11)", "family": "metals on semiconductors and insulators", "design": {"substrate": "GeO2 P3_121", "film": "SrMg", "fit": 1}, "method": "One abrupt interface between two stoichiometric slabs in vacuum, at 0 K, with the film strained to the substrate. Indices are on the axes of each space group's standard setting. Each crystal was relaxed beforehand in r²SCAN+rVV10 in VASP. The learned potential PET-MAD ranked its faces and endings, and with D3 chose the arrangement, and but for magnetic metals and some other magnets set the film's thinning and inner displacements and each slab's far face, which DFT holds as they are. r²SCAN+rVV10 in our DFT code (PAW, 480 eV, dipole correction) relaxed up to 6 Å on each side of the interface, and the same atoms of each slab alone, for up to three pairs of endings. The values are those of the pair with the highest work of separation less the cost of its two cuts, which is the potential's less what the bare slabs gain in DFT. That pair's bare substrate is then looked up in a table, made once beforehand, of the slabs that this library's calculations relaxed for the same cut of that face. The lowest in the same cell and on the same k-mesh is taken, unless one on another mesh, or in a smaller cell that tiles this one, is clearly lower. Any with more paired anions is passed over. The table's slab is run as it stands, in this cell and on this k-mesh, and here it's 0.38 J/m² lower than the search's own. So the work of separation, the substrate's bare levels and the dipole are that slab's. The bare film is the search's own, and may not be its lowest. The field that carries the joined cell's band edges to the interface is still fitted with the search's own slab. Band edges are those of the unstrained bulk crystals in HSE06, plus any spin–orbit shift, lined up by the atoms' potentials in each slab's middle, and followed to the interface along any field there. The spin–orbit shifts of GeO₂ are from r²SCAN in VASP.", "check_against_measurements": {"summary": "The barriers were compared with published measurements on 249 pairs, whatever face was measured and with a pair's two barriers related by its measured gap, and were 0.45 eV off for electrons and 0.53 for holes (root mean square), with the largest misses on wide gaps. Their differences between two substrates under one metal beat predicting none, though for electrons only narrowly without the gaps of over 5 eV, but those between two metals on one substrate didn't: they were 0.44 eV off against 0.38, though 70% of those measured at 0.2 eV or more had the right sign. The works were compared with those of 62 pairs, mostly from liquid drops on ceramics or glass and then raised by 28% (the median by which the solid metals' calculated surface energies exceed their liquids' measured surface tensions), and were 0.76 J/m² too high on average, most of all on nitrides, SiC and diamond, and their differences were worse than predicting none (1.04 against 0.54 J/m²). The dipole is unchecked. Where two metals' barriers were calculated to differ by 0.65 eV or more, the measured difference was typically a third of that, so a ranking of metals is the calculation's, and may not hold in real contacts. The 25 electron barriers that were calculated at 0.6 eV or less, with 1.5 eV or more for holes, were 0.5 eV too low on average. About a fifth of the library was added after this comparison: most of its magnets, ordered alloys and semimetals, every crystal of over 24 atoms, and those with Pr, Nd or a noble gas. Eleven electron barriers with those metals, seven of them Cr's, were then 0.77 eV off, or 0.43 without Cr on BN, which was 2.2 eV too low. Three more were stopped unfinished.", "properties": {"electron barrier": {"bar": "missed, with an error in a change of substrate of 0.63 eV, against a bar of 0.40 and 1.31 for predicting no change", "least_change_taken_as_resolved": "0.65 eV"}, "hole barrier": {"bar": "missed, with an error in a change of substrate of 0.80 eV, against a bar of 0.40 and 1.71 for predicting no change", "least_change_taken_as_resolved": "0.8 eV"}}, "failed": {"a barrier's change between two metals on one substrate": "an error of 0.44 eV, against a bar of 0.40 and 0.38 for predicting no change", "work of separation": "an error in a change of 1.04 J/m², against a bar of 0.45 and 0.54 for predicting no change"}}, "known_limit": "Against measurements of liquid metals on crystals with a gap, this method's works of separation did worse than predicting no change. They are those of ideal, clean faces, and can be many times the measured ones, above all on diamond, SiC and nitrides.", "warnings": ["Nothing tests how far the two crystals would react in time, or whether this interface could be grown. Other faces, endings or oxygen contents can give very different values."], "caution": "Some of these results are doubtful; see the notes after them.", "substrate": {"formula": "GeO2", "space_group": "P3_121", "lattice_lengths_A": [4.927, 4.927, 5.651], "face": "(10-11)", "cells_in_the_ending": 1, "outer_planes_before_relaxing": "O, GeO at 0.9 Å, GeO₂ at 1.3 Å, GeO at 1.8 Å", "on_the_relaxed_bare_face": "each element's outermost atom lies at a depth of 0.0 Å for O and 1.1 Å for Ge", "hse06_gap_eV": 5.43, "r2scan_rvv10_gap_without_spin_orbit_coupling_eV": 4.14, "spin_orbit_coupling_included": true, "bare_ionisation_energy_eV": 9.54, "bare_electron_affinity_eV": 4.1}, "film": {"formula": "SrMg", "space_group": "Pm-3m", "lattice_lengths_A": [4.179, 4.179, 4.179], "face": "(110)", "cells_in_the_ending": 1, "outer_planes_before_relaxing": "SrMg, SrMg at 3.0 Å", "on_the_relaxed_bare_face": "each element's outermost atom lies at a depth of 0.0 Å for Sr and 0.2 Å for Mg", "note": "The lattice lengths are the unstrained crystal's, and the bare levels the strained film's.", "bare_work_function_eV": 2.84}, "fit": "4 cells of SrMg(110) on 3 of GeO₂(10-11), with [1-11] along [2-1-1-3], in 104.7 Å² and 194 atoms; the film is strained by +3.8% and +2.1% in the plane and −1.7% along its normal", "values": {"electron_barrier_eV": 0.18, "hole_barrier_eV": 5.25, "work_of_separation_J_per_m2": 2.62, "shortest_distance_across_A": 2.0, "interface_dipole_eV": -1.45}, "standard_errors": {"electron_barrier_eV": 0.2, "hole_barrier_eV": 0.2, "interface_dipole_eV": 0.2}, "definitions": {"electron_barrier_eV": "The substrate's conduction edge less the Fermi level.", "hole_barrier_eV": "The Fermi level less the substrate's valence edge.", "work_of_separation_J_per_m2": "The energy to part the interface into two relaxed slabs, with the film still strained.", "shortest_distance_across_A": "The shortest distance between an atom of the substrate and one of the film.", "interface_dipole_eV": "How far joining raises the film's levels against the substrate's, from where a common vacuum level puts them.", "standard_errors": "Rough allowances for tied endings, a field in a slab, charge in r²SCAN's bands or a semimetal's gap on the k-mesh. They aren't statistical, and leave out the method's own error."}, "search": ["the learned potential PET-MAD, with D3's dispersion, relaxed 32 placings, and has a work of separation of 3.07 J/m² for this one, against its own bare slabs", "GeO₂ ends, before relaxing and in one cell of its face, in O, GeO at 0.9 Å, GeO₂ at 1.3 Å, GeO at 1.8 Å", "SrMg ends, before relaxing and in one cell of its face, in SrMg, SrMg at 3.0 Å"], "other_endings": [], "bonding": "shortest distance across 2.00 Å (Mg–O, the film's atom first); contacts within 1.17 times their covalent radii and 0.7 Å of both atoms' shortest: Mg–O 3.8 per nm² at 2.00–2.16 Å, Sr–O 10.5 per nm² at 2.40–2.72 Å, Mg–Ge 1.0 per nm² at 2.81 Å", "structure": {"cell_A": [[2.464, 7.081, 0.0], [-12.319, 7.081, 0.0], [0.0, 0.0, 43.2]], "symbols": "O O Ge O Ge O Ge O O O O Ge O Ge O Ge O O O O Ge O Ge O Ge O O O O Ge O Ge O Ge O O O O Ge O Ge O Ge O O O O Ge O Ge O Ge O O O O Ge O Ge O Ge O O O O Ge O Ge O Ge O O O O Ge O Ge O Ge O O O O Ge O Ge O Ge O O O O Ge O Ge O Ge O O O O Ge O Ge O Ge O O O O Ge O Ge O Ge O O O O Ge O Ge O Ge O O O O Ge O Ge O Ge O O O O Ge O Ge O Ge O O O O Ge O Ge O Ge O O O O Ge O Ge O Ge O O Sr Mg Sr Mg Sr Mg Sr Mg Sr Mg Sr Mg Sr Mg Sr Mg Sr Mg Sr Mg Sr Mg Sr Mg Sr Mg Sr Mg Sr Mg Sr Mg", "substrate_atoms": 162, "positions_from_the_learned_potential_A": [[-5.87, 9.01, 6.69], [-7.84, 11.11, 7.4], [-3.44, 7.06, 8.79], [-7.54, 5.78, 7.98], [-6.79, 9.74, 7.84], [-10.03, 6.81, 8.53], [-8.39, 12.34, 8.43], [-3.0, 8.7, 8.84], [-5.99, 10.43, 9.32], [-8.42, 11.88, 10.14], [-8.05, 6.72, 10.74], [-6.24, 9.83, 10.92], [-5.39, 8.3, 11.22], [-7.05, 5.28, 11.38], [-7.82, 9.54, 11.6], [-3.77, 8.08, 11.81], [-5.66, 11.13, 11.95], [-8.56, 12.86, 12.74], [-3.63, 7.54, 13.45], [-5.66, 9.28, 14.23], [-8.75, 12.38, 14.41], [-7.95, 10.85, 14.7], [-4.66, 7.95, 14.79], [-7.95, 5.05, 14.89], [-6.29, 10.6, 15.18], [-10.59, 6.62, 15.35], [-3.63, 8.36, 16.14], [-6.1, 10.12, 16.85], [-8.13, 11.85, 17.64], [-3.83, 7.87, 17.81], [-7.95, 6.34, 18.1], [-7.13, 10.52, 18.2], [-5.49, 7.62, 18.3], [-8.75, 13.17, 18.58], [-3.2, 9.2, 18.76], [-6.1, 10.93, 19.55], [-8.56, 12.69, 20.26], [-3.27, 7.36, 21.08], [-6.3, 10.48, 21.22], [-5.49, 8.98, 21.63], [-7.16, 6.03, 21.54], [-7.95, 10.23, 21.75], [-3.81, 8.72, 22.01], [-8.15, 4.74, 22.17], [-8.61, 13.34, 23.04], [-3.63, 8.33, 23.73], [-5.79, 10.11, 24.54], [-8.83, 12.93, 24.7], [-7.86, 11.63, 25.39], [-4.73, 8.81, 24.98], [-7.81, 5.85, 25.23], [-6.09, 11.37, 25.82], [-5.54, 7.26, 25.45], [-4.03, 9.06, 26.57], [-10.79, 9.01, 6.69], [-0.45, 4.03, 7.4], [-8.36, 7.06, 8.79], [-10.0, 12.87, 7.98], [0.6, 2.66, 7.84], [-0.18, 6.81, 8.53], [-1.0, 5.26, 8.43], [-7.93, 8.7, 8.84], [-10.92, 10.43, 9.32], [-1.03, 4.8, 10.14], [1.8, 6.72, 10.74], [-11.16, 9.83, 10.92], [-10.31, 8.3, 11.22], [-9.51, 12.36, 11.38], [-0.42, 2.46, 11.6], [-8.7, 8.08, 11.81], [-10.59, 11.13, 11.95], [-1.17, 5.78, 12.74], [-8.56, 7.54, 13.45], [-10.59, 9.28, 14.23], [-1.36, 5.3, 14.41], [-0.56, 3.77, 14.7], [-9.59, 7.95, 14.79], [-10.41, 12.13, 14.89], [1.1, 3.52, 15.18], [-0.74, 6.62, 15.35], [-8.56, 8.36, 16.14], [-11.02, 10.12, 16.85], [-0.74, 4.77, 17.64], [-8.75, 7.87, 17.81], [1.91, 6.34, 18.1], [0.26, 3.44, 18.2], [-10.41, 7.62, 18.3], [-1.36, 6.09, 18.58], [-8.13, 9.2, 18.76], [1.3, 3.85, 19.55], [-1.17, 5.61, 20.26], [-8.13, 7.39, 21.04], [1.07, 3.34, 21.2], [-10.43, 8.92, 21.63], [-9.61, 13.03, 21.6], [-0.58, 3.08, 21.7], [-8.75, 8.7, 21.99], [-10.63, 11.74, 22.17], [-1.26, 6.53, 22.93], [-8.54, 8.15, 23.67], [-10.35, 10.04, 24.69], [-1.33, 5.79, 24.48], [-0.4, 4.34, 24.57], [-9.53, 8.55, 25.02], [-10.36, 12.66, 25.53], [0.91, 3.98, 25.74], [-10.72, 7.31, 25.57], [-8.74, 8.56, 26.62], [-0.94, 9.01, 6.69], [-5.37, 4.03, 7.4], [1.49, 7.06, 8.79], [-2.61, 5.78, 7.98], [-4.32, 2.66, 7.84], [-5.11, 6.81, 8.53], [-5.93, 5.26, 8.43], [-0.54, 1.62, 8.84], [-3.53, 3.35, 9.32], [-5.96, 4.8, 10.14], [-3.12, 6.72, 10.74], [-3.77, 2.75, 10.92], [-0.46, 8.3, 11.22], [-2.12, 5.28, 11.38], [-2.89, 9.54, 11.6], [-1.31, 1.0, 11.81], [-3.2, 4.05, 11.95], [-6.1, 5.78, 12.74], [1.3, 7.54, 13.45], [-3.2, 2.19, 14.23], [-6.29, 5.3, 14.41], [-5.49, 3.77, 14.7], [0.26, 7.95, 14.79], [-3.02, 5.05, 14.89], [-3.83, 3.52, 15.18], [-5.66, 6.62, 15.35], [-1.17, 1.27, 16.14], [-3.63, 3.04, 16.85], [-5.66, 4.77, 17.64], [-1.36, 0.79, 17.81], [-3.02, 6.34, 18.1], [-4.66, 3.44, 18.2], [-0.56, 7.62, 18.3], [-6.29, 6.09, 18.58], [-0.74, 2.12, 18.76], [-3.63, 3.85, 19.55], [-6.1, 5.61, 20.26], [1.75, 7.32, 21.11], [-3.81, 3.37, 21.21], [-3.04, 1.83, 21.57], [-2.24, 6.03, 21.55], [-5.46, 3.15, 21.71], [-1.38, 1.57, 22.01], [-3.16, 4.68, 22.17], [-6.07, 6.45, 22.86], [-1.22, 1.07, 23.7], [-3.34, 2.79, 24.65], [-6.2, 5.9, 24.47], [-5.44, 4.43, 24.93], [-2.23, 1.53, 25.03], [-2.89, 5.57, 25.27], [-3.89, 4.05, 25.82], [-0.71, 7.11, 25.59], [-1.3, 1.77, 26.48], [-1.4, 5.3, 36.51], [-5.1, 5.3, 36.36], [-3.87, 3.53, 33.58], [-2.63, 7.07, 33.66], [-1.46, 5.21, 30.75], [-5.25, 5.5, 30.43], [-2.8, 7.14, 27.16], [-3.87, 3.63, 28.54], [-3.87, 8.84, 36.51], [-7.56, 8.85, 36.36], [-6.33, 7.07, 33.58], [-5.09, 10.61, 33.66], [-3.76, 8.87, 30.88], [-7.37, 8.87, 30.58], [-6.93, 7.1, 27.43], [-4.68, 10.36, 27.96], [-8.8, 5.3, 36.51], [-10.03, 12.39, 36.36], [-8.79, 10.61, 33.58], [-10.02, 7.07, 33.66], [-8.84, 5.35, 30.7], [-10.07, 12.4, 30.68], [-8.68, 10.77, 27.61], [-10.27, 7.52, 27.65], [-11.26, 8.84, 36.51], [-2.64, 1.76, 36.36], [1.06, 7.07, 33.58], [-0.17, 3.53, 33.66], [-11.2, 8.85, 30.76], [-2.55, 1.63, 30.48], [1.03, 6.73, 27.56], [-0.69, 3.04, 27.88]], "relaxed_positions_A": [[-5.87, 9.01, 6.69], [-7.84, 11.11, 7.4], [-3.44, 7.06, 8.79], [-7.54, 5.78, 7.98], [-6.79, 9.74, 7.84], [-10.03, 6.81, 8.53], [-8.39, 12.34, 8.43], [-3.0, 8.7, 8.84], [-5.99, 10.43, 9.32], [-8.42, 11.88, 10.14], [-8.05, 6.72, 10.74], [-6.24, 9.83, 10.92], [-5.39, 8.3, 11.22], [-7.05, 5.28, 11.38], [-7.82, 9.54, 11.6], [-3.77, 8.08, 11.81], [-5.66, 11.13, 11.95], [-8.56, 12.86, 12.74], [-3.63, 7.54, 13.45], [-5.66, 9.28, 14.23], [-8.75, 12.38, 14.41], [-7.95, 10.85, 14.7], [-4.66, 7.95, 14.79], [-7.95, 5.05, 14.89], [-6.29, 10.6, 15.18], [-10.59, 6.62, 15.35], [-3.63, 8.36, 16.14], [-6.1, 10.12, 16.85], [-8.13, 11.85, 17.64], [-3.83, 7.87, 17.81], [-7.95, 6.34, 18.1], [-7.13, 10.52, 18.2], [-5.49, 7.62, 18.3], [-8.75, 13.17, 18.58], [-3.2, 9.2, 18.76], [-6.1, 10.93, 19.55], [-8.56, 12.69, 20.26], [-3.26, 7.35, 21.03], [-6.3, 10.48, 21.23], [-5.49, 8.97, 21.54], [-7.15, 6.05, 21.56], [-7.96, 10.22, 21.73], [-3.83, 8.7, 21.99], [-8.15, 4.75, 22.15], [-8.61, 13.33, 23.05], [-3.65, 8.28, 23.68], [-5.78, 10.06, 24.46], [-8.83, 12.92, 24.74], [-7.86, 11.61, 25.38], [-4.7, 8.8, 24.97], [-7.79, 5.81, 25.24], [-6.1, 11.29, 25.79], [-5.52, 7.25, 25.48], [-3.93, 9.11, 26.49], [-10.79, 9.01, 6.69], [-0.45, 4.03, 7.4], [-8.36, 7.06, 8.79], [-10.0, 12.87, 7.98], [0.6, 2.66, 7.84], [-0.18, 6.81, 8.53], [-1.0, 5.26, 8.43], [-7.93, 8.7, 8.84], [-10.92, 10.43, 9.32], [-1.03, 4.8, 10.14], [1.8, 6.72, 10.74], [-11.16, 9.83, 10.92], [-10.31, 8.3, 11.22], [-9.51, 12.36, 11.38], [-0.42, 2.46, 11.6], [-8.7, 8.08, 11.81], [-10.59, 11.13, 11.95], [-1.17, 5.78, 12.74], [-8.56, 7.54, 13.45], [-10.59, 9.28, 14.23], [-1.36, 5.3, 14.41], [-0.56, 3.77, 14.7], [-9.59, 7.95, 14.79], [-10.41, 12.13, 14.89], [1.1, 3.52, 15.18], [-0.74, 6.62, 15.35], [-8.56, 8.36, 16.14], [-11.02, 10.12, 16.85], [-0.74, 4.77, 17.64], [-8.75, 7.87, 17.81], [1.91, 6.34, 18.1], [0.26, 3.44, 18.2], [-10.41, 7.62, 18.3], [-1.36, 6.09, 18.58], [-8.13, 9.2, 18.76], [1.3, 3.85, 19.55], [-1.17, 5.61, 20.26], [-8.13, 7.39, 21.0], [1.07, 3.34, 21.21], [-10.42, 8.91, 21.55], [-9.59, 13.04, 21.62], [-0.58, 3.07, 21.67], [-8.75, 8.69, 21.99], [-10.64, 11.75, 22.15], [-1.28, 6.55, 22.93], [-8.55, 8.11, 23.64], [-10.39, 10.0, 24.52], [-1.32, 5.8, 24.5], [-0.38, 4.35, 24.46], [-9.55, 8.56, 25.0], [-10.36, 12.63, 25.55], [0.91, 3.93, 25.65], [-10.72, 7.31, 25.57], [-8.75, 8.62, 26.57], [-0.94, 9.01, 6.69], [-5.37, 4.03, 7.4], [1.49, 7.06, 8.79], [-2.61, 5.78, 7.98], [-4.32, 2.66, 7.84], [-5.11, 6.81, 8.53], [-5.93, 5.26, 8.43], [-0.54, 1.62, 8.84], [-3.53, 3.35, 9.32], [-5.96, 4.8, 10.14], [-3.12, 6.72, 10.74], [-3.77, 2.75, 10.92], [-0.46, 8.3, 11.22], [-2.12, 5.28, 11.38], [-2.89, 9.54, 11.6], [-1.31, 1.0, 11.81], [-3.2, 4.05, 11.95], [-6.1, 5.78, 12.74], [1.3, 7.54, 13.45], [-3.2, 2.19, 14.23], [-6.29, 5.3, 14.41], [-5.49, 3.77, 14.7], [0.26, 7.95, 14.79], [-3.02, 5.05, 14.89], [-3.83, 3.52, 15.18], [-5.66, 6.62, 15.35], [-1.17, 1.27, 16.14], [-3.63, 3.04, 16.85], [-5.66, 4.77, 17.64], [-1.36, 0.79, 17.81], [-3.02, 6.34, 18.1], [-4.66, 3.44, 18.2], [-0.56, 7.62, 18.3], [-6.29, 6.09, 18.58], [-0.74, 2.12, 18.76], [-3.63, 3.85, 19.55], [-6.1, 5.61, 20.26], [1.76, 7.32, 21.09], [-3.81, 3.36, 21.22], [-3.03, 1.82, 21.51], [-2.24, 6.04, 21.57], [-5.48, 3.13, 21.66], [-1.38, 1.55, 22.01], [-3.17, 4.69, 22.16], [-6.09, 6.49, 22.87], [-1.21, 1.05, 23.69], [-3.3, 2.79, 24.55], [-6.19, 5.91, 24.5], [-5.39, 4.42, 24.78], [-2.22, 1.53, 25.05], [-2.88, 5.57, 25.26], [-3.89, 4.03, 25.76], [-0.69, 7.11, 25.58], [-1.28, 1.78, 26.48], [-1.35, 5.29, 36.53], [-5.05, 5.29, 36.38], [-3.81, 3.52, 33.6], [-2.58, 7.06, 33.68], [-1.42, 5.2, 30.77], [-5.21, 5.54, 30.44], [-2.81, 7.11, 27.21], [-3.81, 3.64, 28.54], [-3.82, 8.83, 36.53], [-7.51, 8.83, 36.38], [-6.28, 7.06, 33.6], [-5.04, 10.6, 33.68], [-3.72, 8.88, 30.91], [-7.35, 8.82, 30.6], [-6.98, 7.13, 27.47], [-4.66, 10.29, 27.97], [-8.74, 5.29, 36.53], [-9.98, 12.37, 36.38], [-8.74, 10.6, 33.6], [-9.97, 7.06, 33.68], [-8.8, 5.3, 30.71], [-10.05, 12.38, 30.73], [-8.66, 10.79, 27.72], [-10.3, 7.63, 27.66], [-11.21, 8.83, 36.53], [-2.58, 1.75, 36.38], [1.11, 7.06, 33.6], [-0.12, 3.52, 33.68], [-11.15, 8.8, 30.8], [-2.51, 1.61, 30.53], [1.04, 6.74, 27.61], [-0.58, 3.01, 27.88]], "largest_force_eV_per_A": 0.026}, "notes_on_the_results": {"warnings": ["Alone, the slab of GeO₂ has states deep in its gap, as a face that isn't fully reconstructed does. Its bare levels, the dipole and the work may therefore be far from a real surface's, and so may the line-up where the crystals hardly bond.", "The Fermi level has reached r²SCAN's own conduction band, whose carriers hold it back, so the barriers are less sure. The edges are read just behind the relaxed atoms.", "The joined cell has rearranged, moving an atom of Sr in SrMg by 3.8 Å, and another search could end elsewhere.", "Alone, the slab of GeO₂ has rearranged, moving an atom of O by 2.0 Å. Its bare levels are that slab's, and the work is measured against it.", "The method joins the film to the table's slab again only where under 0.5 J/m² of work is left, so this joined cell is the search's own, and may not be the lowest. A lower one would have a higher work, and could have another line-up and dipole.", "The comparison with measurements had each search's own bare slabs and joined cell, so it doesn't test a work that is found this way."]}, "run_times": ["structure search with the learned potential PET-MAD and D3 (194 atoms): 669 s on 16 vCPUs (AMD EPYC).", "r²SCAN+rVV10 potentials and edges of a bulk crystal in our DFT code (9 atoms): 4 s on 16 vCPUs (AMD EPYC).", "HSE06 band edges of a bulk crystal in our DFT code (9 atoms): 9 s on 16 vCPUs (AMD EPYC).", "r²SCAN+rVV10 relaxation of a slab in our DFT code, 3 runs (32 to 194 atoms): 26 to 497 s each on 16 vCPUs (AMD EPYC, Intel Xeon).", "r²SCAN+rVV10 single point of a slab in our DFT code, 2 runs (162 to 194 atoms): 177 to 300 s each on 16 vCPUs (AMD EPYC).", "r²SCAN+rVV10 single point of a slab in our DFT code (32 atoms): 42 s on 16 vCPUs (AMD EPYC).", "r²SCAN+rVV10 single point of the table's slab in our DFT code (162 atoms): 228 s on 16 vCPUs (Intel Xeon).", "HSE06 band edges of GeO₂, at listed points and over the zone, in our DFT code (9 atoms): 12 s on 16 vCPUs (Intel Xeon)."]}